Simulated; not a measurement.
{"title": "Ordered monolayers of R–SO₃H (R = butyl) on bare Pt(111)", "method": "Plane-wave PAW DFT in VASP 6.6.1, at 0 K with no vibrations. rev-vdW-DF2 relaxed the structures, and r²SCAN+rVV10, optB88-vdW and BEEF-vdW are single points on those. The three vdW-DFs use VASP's recommended PAW datasets at 500 eV, and r²SCAN+rVV10 harder ones at 600 eV. The single points have real-space projectors, a dipole correction and on a metal a finer mesh of k-points than the relaxations. Smearing is Gaussian, of 0.15 eV on a metal and otherwise 0.03, and energies are extrapolated to none. At each density, rigid molecules with extended chains were packed from random starts, the learned potential PET-MAD-S with D3 relaxed and varied the best of those, and DFT relaxed the lowest few. The free molecule is the lowest of up to four conformers, with its chain extended.", "known_errors": "This kind of calculation missed our marks against measured monolayers, each of which was compared at its measured density, or else at the one with the lowest energy per molecule. For 33 layers the change of work function was off by 0.5 to 0.6 eV (69 to 87%, by the functional), mostly too negative, which is about as poor as guessing one value. Only 8 of those were measured from a clean face, and there rev-vdW-DF2 was off by 0.4 eV (56%). The tilts of 22 were off by 23° (109%), mostly too large. The thicknesses of 13 were off by 18%, and the densities of 18 by 19%, both mostly too small. The energies are unchecked. A second, harder search of 55 random layers found a packing over 0.1 eV lower for 3 of them, by up to 0.3 eV (16%). It moved their changes of work function, which depend strongly on the packing, by about 0.14 eV (12%) on average, and by up to 1.6 eV. Finer k-points moved 16 layers' energies by at most 0.02 eV (0.3% on average). The layer is a perfect crystal with at most three molecules in its cell, on a flat face. So small a cell can space the heads unevenly, which overstates a layer's crowding. A real layer has disordered chains, domains and pinholes, and may rebuild the face, as thiolates do on Cu, Ag and Au by binding adatoms. The search started from the stated form of the head, with acidic protons free to move, so another form may be lower. No barrier to forming the layer, or to its falling apart, was calculated. The energies leave out the entropy that a gas loses on binding, and any solvent, so they don't by themselves say which density forms. ", "face": {"name": "bare Pt(111)", "made": "The slab was cut from the bulk crystal, with 4 atomic layers. The lowest 2 are held at the bulk's places. It keeps the lattice constants of r²SCAN+rVV10, and was relaxed again in each layer's own cell."}, "molecule": {"formula": "C₄H₁₀O₃S", "smiles": "OS(=O)(=O)CCCC", "R": "butyl"}, "equation": "R–SO₃H → RSO₃* + ½ H₂", "notation": "* marks what is on the face, and a negative energy is downhill from the clean face and the gas. A tilt is from the face's normal, and the thickness runs from the clean face's highest atom to each molecule's highest, both other than H, and is averaged over the cell's molecules. The change of work function is that of the vacuum level over the face, against that under the slab.", "layers": [{"molecules_per_nm²": 5.0, "area_per_molecule_Å²": 20.0, "molecules_in_the_cell": 1, "k_points": "10×10", "energy_of_the_equation_per_molecule_eV": {"rev-vdW-DF2": -0.66, "r²SCAN+rVV10": -0.94, "optB88-vdW": -0.95, "BEEF-vdW": -0.17}, "energy_per_area_in_rev-vdW-DF2_eV_per_nm²": -3.3, "change_of_work_function_eV": {"rev-vdW-DF2": -2.49, "r²SCAN+rVV10": -2.43, "optB88-vdW": -2.41, "BEEF-vdW": -2.27}, "work_function_of_the_clean_slab_eV": {"rev-vdW-DF2": 5.99, "r²SCAN+rVV10": 5.84, "optB88-vdW": 5.99, "BEEF-vdW": 5.92}, "tilt_of_each_tail_degrees": [38], "thickness_Å": 7.4, "gauche_bonds_within_the_cell's_tails": 0, "each_molecule's_bonds_to_the_face_Å": ["O–Pt 2.17, O–Pt 2.20"], "packings_relaxed_with_the_potential": 54, "DFT's_other_packings_above_it_eV_per_molecule": [0.0, 0.0], "notes_on_the_results": {"doubts": ["One of the face's Pt has moved by 1.2 Å under the layer, and the values include that change of the face."]}}, {"molecules_per_nm²": 4.28, "area_per_molecule_Å²": 23.4, "molecules_in_the_cell": 2, "k_points": "4×9", "energy_of_the_equation_per_molecule_eV": {"rev-vdW-DF2": -0.78, "r²SCAN+rVV10": -1.04, "optB88-vdW": -1.05, "BEEF-vdW": -0.27}, "energy_per_area_in_rev-vdW-DF2_eV_per_nm²": -3.3, "change_of_work_function_eV": {"rev-vdW-DF2": -1.38, "r²SCAN+rVV10": -1.31, "optB88-vdW": -1.31, "BEEF-vdW": -1.17}, "work_function_of_the_clean_slab_eV": {"rev-vdW-DF2": 5.99, "r²SCAN+rVV10": 5.84, "optB88-vdW": 5.99, "BEEF-vdW": 5.92}, "tilt_of_each_tail_degrees": [40, 44], "thickness_Å": 6.8, "gauche_bonds_within_the_cell's_tails": 0, "each_molecule's_bonds_to_the_face_Å": ["O–Pt 2.22, O–Pt 2.26, O–Pt 2.27", "O–Pt 2.16, O–Pt 2.19"], "packings_relaxed_with_the_potential": 80, "DFT's_other_packings_above_it_eV_per_molecule": [0.06, 0.1], "notes_on_the_results": {"doubts": ["One of the face's Pt has moved by 1.0 Å under the layer, and the values include that change of the face."]}}, {"molecules_per_nm²": 3.75, "area_per_molecule_Å²": 26.7, "molecules_in_the_cell": 1, "k_points": "8×9", "energy_of_the_equation_per_molecule_eV": {"rev-vdW-DF2": -0.72, "r²SCAN+rVV10": -0.91, "optB88-vdW": -0.94, "BEEF-vdW": -0.25}, "energy_per_area_in_rev-vdW-DF2_eV_per_nm²": -2.7, "change_of_work_function_eV": {"rev-vdW-DF2": -0.26, "r²SCAN+rVV10": -0.18, "optB88-vdW": -0.2, "BEEF-vdW": -0.06}, "work_function_of_the_clean_slab_eV": {"rev-vdW-DF2": 5.99, "r²SCAN+rVV10": 5.85, "optB88-vdW": 6.0, "BEEF-vdW": 5.92}, "tilt_of_each_tail_degrees": [42], "thickness_Å": 6.5, "gauche_bonds_within_the_cell's_tails": 0, "each_molecule's_bonds_to_the_face_Å": ["O–Pt 2.13, O–Pt 2.15"], "packings_relaxed_with_the_potential": 75, "DFT's_other_packings_above_it_eV_per_molecule": [0.08, 0.13]}], "between_the_densities": {"molecules_per_nm²_with_the_lowest_energy_per_molecule": {"rev-vdW-DF2": 4.28, "r²SCAN+rVV10": 4.28, "optB88-vdW": 4.28, "BEEF-vdW": 4.28}, "one_density_is_within_0.05_eV_of_the_lowest_in_every_method": true, "energy_of_each_added_molecule_eV": {"from 3.75 to 4.28 per nm²": {"rev-vdW-DF2": -1.2, "r²SCAN+rVV10": -2.0, "optB88-vdW": -1.8, "BEEF-vdW": -0.4}, "from 4.28 to 5.00 per nm²": {"rev-vdW-DF2": 0.0, "r²SCAN+rVV10": -0.4, "optB88-vdW": -0.4, "BEEF-vdW": 0.4}}, "note": "An added molecule's energy is a small difference between two layers, which magnifies their errors several times."}, "structure_of_one_layer": {"molecules_per_nm²": 4.28, "cell_Å": [[-9.715, -2.404, 0.0], [0.0, -4.807, 0.0], [0.0, 0.0, 36.0]], "atoms_Å": ["Pt -2.78 -3.21 1.00 held", "Pt -1.39 -4.01 3.27 held", "Pt -0.28 -0.17 5.61", "Pt -9.09 -3.67 7.94", "Pt 0.00 -3.21 1.00 held", "Pt -8.33 -6.41 3.27 held", "Pt -7.24 -2.53 5.57", "Pt -6.32 -3.65 7.85", "Pt -1.39 -0.80 1.00 held", "Pt 0.00 -1.60 3.27 held", "Pt -8.62 -4.96 5.58", "Pt -7.69 -6.07 7.92", "Pt -6.94 -5.61 1.00 held", "Pt -5.55 -1.60 3.27 held", "Pt -4.44 -2.61 5.56", "Pt -3.63 -3.64 7.92", "Pt -8.33 -3.21 1.00 held", "Pt -6.94 -4.01 3.27 held", "Pt -5.84 -4.97 5.53", "Pt -4.96 -6.05 7.87", "Pt -5.55 -3.21 1.00 held", "Pt -4.16 -4.01 3.27 held", "Pt -3.06 -4.99 5.57", "Pt -2.19 -1.30 7.91", "Pt -4.16 -5.61 1.00 held", "Pt -2.78 -1.60 3.27 held", "Pt -1.67 -2.56 5.59", "Pt -0.81 -3.70 7.91", "O -3.49 -3.77 10.18", "S -2.24 -4.47 10.57", "O -1.01 -3.77 10.13", "O -2.27 -5.91 10.16", "C -2.21 -4.46 12.35", "C -1.02 -5.20 12.94", "C -1.15 -5.29 14.47", "C 0.09 -5.91 15.11", "H -3.18 -4.91 12.64", "H -2.22 -3.39 12.62", "H -0.95 -6.21 12.51", "H -0.10 -4.67 12.67", "H -2.04 -5.89 14.73", "H -1.32 -4.28 14.89", "H 0.32 -6.89 14.67", "H -0.04 -6.03 16.20", "H 0.97 -5.26 14.95", "O -8.94 -3.79 10.12", "S -8.06 -4.72 10.89", "O -7.66 -5.92 10.08", "O -8.65 -5.11 12.16", "C -6.52 -3.86 11.27", "C -6.64 -3.01 12.53", "C -5.31 -2.35 12.90", "C -5.45 -1.50 14.16", "H -6.27 -3.26 10.38", "H -5.77 -4.66 11.37", "H -7.41 -2.24 12.39", "H -6.98 -3.65 13.36", "H -4.94 -1.76 12.05", "H -4.55 -3.14 13.07", "H -6.20 -0.71 14.03", "H -4.49 -1.01 14.44", "H -5.76 -2.11 15.02"]}, "run_times": ["rev-vdW-DF2 relaxation of a molecule in VASP, with the learned potential PET-MAD-S choosing the steps, 3 runs (18 atoms): 219 to 421 s each on 32 vCPUs (AMD EPYC, Intel Xeon).", "single points of a molecule in VASP, in rev-vdW-DF2, optB88-vdW, BEEF-vdW (18 atoms): 311 s on 32 vCPUs (AMD EPYC).", "single points of a molecule in VASP, in r²SCAN+rVV10 (18 atoms): 372 s on 32 vCPUs (AMD EPYC).", "rev-vdW-DF2 relaxation of a molecule in VASP, with the learned potential PET-MAD-S choosing the steps (2 atoms): 160 s on 8 vCPUs (AMD EPYC).", "single points of a molecule in VASP, in rev-vdW-DF2, optB88-vdW, BEEF-vdW (2 atoms): 206 s on 8 vCPUs (AMD EPYC).", "single points of a molecule in VASP, in r²SCAN+rVV10 (2 atoms): 183 s on 8 vCPUs (AMD EPYC).", "search over packings with the learned potential PET-MAD-S and D3, 2 runs (29 to 33 atoms): 108 to 159 s each on 16 vCPUs (AMD EPYC).", "rev-vdW-DF2 relaxation in VASP, with the learned potential PET-MAD-S choosing the steps, 13 runs (12 to 33 atoms): 379 to 3,145 s each on 16 vCPUs (AMD EPYC, Intel Xeon).", "single points in VASP, in rev-vdW-DF2, optB88-vdW, BEEF-vdW, 7 runs (12 to 33 atoms): 1,459 to 2,860 s each on 16 vCPUs (AMD EPYC, Intel Xeon).", "single points in VASP, in r²SCAN+rVV10, 6 runs (12 to 62 atoms): 1,658 to 6,517 s each on 32 vCPUs (AMD EPYC, Intel Xeon).", "single points in VASP, in rev-vdW-DF2, with spin, 2 runs (29 to 33 atoms): 708 to 918 s each on 16 vCPUs (AMD EPYC).", "search over packings with the learned potential PET-MAD-S and D3 (62 atoms): 356 s on 32 vCPUs (Intel Xeon).", "rev-vdW-DF2 relaxation in VASP, with the learned potential PET-MAD-S choosing the steps, 3 runs (62 atoms): 2,257 to 2,374 s each on 32 vCPUs (AMD EPYC, Intel Xeon).", "single points in VASP, in rev-vdW-DF2, optB88-vdW, BEEF-vdW (62 atoms): 2,351 s on 32 vCPUs (AMD EPYC).", "single points in VASP, in rev-vdW-DF2, with spin (62 atoms): 1,543 s on 32 vCPUs (AMD EPYC)."]}